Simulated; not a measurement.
{"series": "Adsorption of Ti(NMe2)4 on metals with adsorbed O", "what_changes": "the metal, with its usual cover of O", "about": "These values are gathered from the members' own records, and the series may have further members that aren't given here. A pair of members is compared in the methods that have both. The methods disagree on it if two put it in opposite orders, each by more than any stated margin, and it's otherwise too close to tell if one is within that margin. Signs are counted likewise. A percentage is null where the mean size is within the margin. Agreement between methods doesn't show that they're right.", "quantities": [{"quantity": "adsorption energy, in eV", "methods_and_checks": ["Plane-wave PAW DFT, with one adsorbate in a periodic slab's cell. A learned potential proposed the poses, r²SCAN+rVV10 relaxed the best, and the other functionals took its lowest structure, which they relaxed again on metals and left as it was elsewhere, so another form may be lower in them. Each value is for the lowest structure found in which the adsorbate stays whole, counted from the clean slab and the free adsorbate, and is negative for binding. A member that reacted in every start, or in effect in its lowest structure, is missing. Reactions weren't searched for and no barrier was calculated, so a member with no remark on a lower product may be only metastable too. Members can also differ in their cell, as each one's coverage shows, and unlike surfaces in their slab's thickness and in how fully they're ended."], "members": [{"member": "Mo(110), with half a layer of O in threefold hollows (2×1)", "note": "0.9 per nm²; Ti bonded to the surface's O at 2.07 Å; the search also met a lower product of a reaction, at -3.03 eV in r²SCAN+rVV10; its class is unchecked against measurements", "r²SCAN+rVV10": -2.24, "rev-vdW-DF2": -1.72, "vdW-DF2": -1.12}, {"member": "Ru(0001), with a quarter layer of O in hcp hollows (2×2)", "note": "1.0 per nm²; Ti bonded to the surface's O at 1.97 Å; its class is unchecked against measurements", "r²SCAN+rVV10": -2.59, "rev-vdW-DF2": -1.96, "vdW-DF2": -1.18}, {"member": "W(110), with half a layer of O in threefold hollows (2×1)", "note": "0.9 per nm²; Ti bonded to the surface's O at 2.07 Å; the search also met a lower product of a reaction, at -2.84 eV in r²SCAN+rVV10; its class is unchecked against measurements", "r²SCAN+rVV10": -1.98, "rev-vdW-DF2": -1.48}, {"member": "Ir(111), with a quarter layer of O in fcc hollows (2×2)", "note": "1.0 per nm²; Ti bonded to the surface's O at 2.04 Å, with 2 Ti–N bonds much stretched; its class is unchecked against measurements; its own record has a doubt", "r²SCAN+rVV10": -3.12, "rev-vdW-DF2": -2.48}], "agreement": {"margin": 0.05, "all methods": {"on_each_member's_sign": {"agree": 4, "disagree": 0}, "on_each_pair's_order": {"agree": 6, "disagree": 0}}, "rev-vdW-DF2 against r²SCAN+rVV10": {"on_each_member's_sign": {"agree": 4, "disagree": 0}, "on_each_pair's_order": {"agree": 6, "disagree": 0}, "mean_difference": 0.573, "mean_absolute_difference_as_percent_of_the_mean_size": 23.1, "mean_absolute_difference_in_changes_between_members_as_percent_of_their_mean_size": 14.1}, "vdW-DF2 against r²SCAN+rVV10": {"on_each_member's_sign": {"agree": 2, "disagree": 0}, "on_each_pair's_order": {"agree": 1, "disagree": 0}, "mean_difference": 1.27, "mean_absolute_difference_as_percent_of_the_mean_size": 52.4, "mean_absolute_difference_in_changes_between_members_as_percent_of_their_mean_size": 82.9}}}]}